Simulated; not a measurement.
{"material": "amorphous Si₉₂Ti₈ oxynitride with 33% N", "family": "silicate, aluminate and oxynitride glasses", "design": {"Al": 0, "Mg": 0, "Sr": 0, "La": 0, "Y": 0, "Sc": 0, "Ta": 0, "Ti": 8, "nitrogen": 33}, "nominal_atomic_percent": {"Si": 33.86, "Ti": 2.94, "O": 42.34, "N": 20.85}, "method": "One small cell of this glass, which a learned potential quenched from the melt. r²SCAN in the DFT code relaxed the atoms without spin, in a cell whose volume the potential had set, and HSE06 was run on the result. A gap lies between a cell's highest filled and lowest empty levels at Γ, so tail and defect states count. The formation energy is from the elements' crystals and O₂ and N₂ molecules, with no correction. The quench is many orders of magnitude faster than any real melt's, and the glass has no hydrogen or pores, so a deposited film may be denser or lighter. This composition may crystallise, unmix or lose nitrogen when it is really melted.", "check_against_measurements": "None of these values has been checked against measurements.", "atoms_in_the_cell": {"N": 16, "O": 32, "Si": 26, "Ti": 2}, "shows_crystalline_order": false, "formation_energy_ev_per_atom": -2.229, "r2scan_gap_ev": 2.569, "hse06_gap_ev": 3.754, "relaxation": {"converged": true, "steps": 5, "energy_change_ev": -0.098, "largest_force_left_ev_per_angstrom": 0.052}, "structure_from_the_learned_potential": {"cubic_cell_side_angstrom": 9.968, "positions_angstrom": {"N": [[8.248, 4.765, 0.655], [0.498, 3.135, 9.344], [7.893, 3.734, 8.366], [1.043, 5.508, 7.792], [6.623, 1.466, 6.518], [9.018, 9.372, 1.868], [5.156, 3.04, 8.281], [8.604, 6.734, 8.255], [5.599, 5.185, 1.46], [1.682, 2.356, 4.641], [6.213, 6.665, 5.405], [0.908, 0.623, 0.632], [3.628, 5.34, 9.124], [7.484, 9.071, 4.229], [3.048, 6.976, 5.003], [3.229, 6.248, 2.263]], "O": [[8.374, 1.765, 0.401], [6.599, 8.489, 9.107], [6.253, 5.874, 8.908], [0.127, 3.347, 6.583], [8.816, 5.775, 5.743], [4.608, 7.556, 0.303], [8.749, 2.213, 4.506], [2.835, 7.588, 7.614], [7.654, 7.017, 2.16], [2.58, 3.365, 7.568], [4.156, 1.272, 5.055], [2.316, 9.586, 5.844], [4.117, 0.733, 7.619], [5.318, 9.083, 5.953], [7.486, 4.896, 3.549], [1.521, 4.921, 3.788], [0.603, 7.629, 6.29], [6.281, 9.095, 1.757], [9.79, 0.765, 6.099], [2.102, 0.249, 3.403], [1.257, 2.953, 1.895], [3.524, 3.522, 2.706], [4.298, 5.129, 6.614], [8.942, 9.469, 9.024], [1.079, 7.585, 3.093], [2.851, 8.942, 1.477], [7.761, 8.729, 6.725], [1.878, 7.063, 0.016], [4.781, 5.101, 4.099], [5.063, 0.501, 9.939], [3.06, 2.127, 9.861], [6.754, 4.103, 6.041]], "Si": [[8.771, 3.244, 9.784], [3.04, 7.443, 1.09], [7.795, 5.368, 9.006], [6.668, 8.286, 5.521], [6.665, 3.056, 7.302], [2.123, 6.455, 3.59], [3.95, 4.19, 7.863], [5.068, 0.693, 6.295], [4.31, 4.947, 2.58], [2.208, 8.001, 6.152], [7.312, 5.423, 2.002], [9.74, 6.387, 6.959], [1.032, 3.787, 7.844], [4.537, 6.087, 5.343], [4.334, 1.612, 8.969], [5.04, 5.866, 9.938], [1.977, 3.416, 3.276], [7.355, 5.321, 5.146], [2.311, 6.376, 8.581], [9.228, 0.33, 0.454], [7.662, 8.623, 2.556], [8.011, 8.359, 8.314], [5.641, 9.016, 0.3], [1.51, 2.188, 0.453], [2.592, 0.855, 4.799], [0.155, 2.239, 5.412]], "Ti": [[8.086, 0.68, 5.378], [1.139, 9.338, 2.195]]}}, "structure_relaxed_by_dft": {"cubic_cell_side_angstrom": 9.968, "positions_angstrom": {"N": [[8.246, 4.749, 0.655], [0.504, 3.12, 9.353], [7.906, 3.731, 8.357], [1.034, 5.505, 7.788], [6.631, 1.486, 6.489], [9.033, 9.358, 1.863], [5.165, 3.035, 8.262], [8.599, 6.739, 8.261], [5.612, 5.185, 1.478], [1.689, 2.357, 4.657], [6.217, 6.673, 5.411], [0.906, 0.623, 0.636], [3.629, 5.34, 9.123], [7.508, 9.076, 4.222], [3.032, 6.977, 5.012], [3.239, 6.253, 2.276]], "O": [[8.362, 1.764, 0.402], [6.581, 8.483, 9.1], [6.258, 5.866, 8.932], [0.116, 3.331, 6.606], [8.82, 5.76, 5.749], [4.6, 7.538, 0.314], [8.748, 2.237, 4.507], [2.81, 7.59, 7.615], [7.646, 7.01, 2.166], [2.581, 3.362, 7.563], [4.146, 1.256, 5.045], [2.298, 9.589, 5.842], [4.123, 0.731, 7.606], [5.33, 9.094, 5.935], [7.504, 4.887, 3.559], [1.525, 4.921, 3.783], [0.583, 7.629, 6.28], [6.284, 9.101, 1.759], [9.763, 0.766, 6.085], [2.063, 0.263, 3.392], [1.275, 2.938, 1.907], [3.536, 3.529, 2.7], [4.284, 5.137, 6.616], [8.924, 9.483, 9.019], [1.076, 7.587, 3.095], [2.867, 8.946, 1.472], [7.758, 8.736, 6.729], [1.878, 7.063, 0.028], [4.776, 5.104, 4.111], [5.063, 0.5, 9.933], [3.073, 2.128, 9.852], [6.744, 4.12, 6.04]], "Si": [[8.77, 3.229, 9.79], [3.038, 7.442, 1.102], [7.801, 5.363, 9.012], [6.688, 8.295, 5.514], [6.679, 3.056, 7.283], [2.109, 6.458, 3.585], [3.954, 4.183, 7.863], [5.078, 0.698, 6.282], [4.321, 4.952, 2.587], [2.186, 8.001, 6.154], [7.337, 5.419, 2.011], [9.734, 6.388, 6.962], [1.034, 3.783, 7.858], [4.53, 6.1, 5.349], [4.332, 1.603, 8.959], [5.043, 5.854, 9.956], [1.996, 3.42, 3.279], [7.35, 5.329, 5.147], [2.299, 6.379, 8.591], [9.225, 0.328, 0.464], [7.677, 8.623, 2.544], [7.997, 8.37, 8.317], [5.635, 9.011, 0.308], [1.523, 2.174, 0.459], [2.585, 0.85, 4.791], [0.159, 2.245, 5.423]], "Ti": [[8.092, 0.712, 5.326], [1.152, 9.328, 2.18]]}}, "run_times": ["a learned potential's quench at 7 K/ps in LAMMPS, 4 melts to a run, 4 runs (402 atoms): 4,120 to 4,490 s each on 4 vCPUs (AMD EPYC).", "a learned potential's quench of 6 small cells in LAMMPS (79 atoms): 204 s on 4 vCPUs (AMD EPYC).", "r²SCAN relaxation, 6 runs (76 to 84 atoms): 25 to 81 s each on 16 vCPUs (Intel Xeon).", "r²SCAN single point, 6 runs (76 to 84 atoms): 7 to 16 s each on 16 vCPUs (Intel Xeon).", "HSE06 single point, 6 runs (76 to 84 atoms): 16 to 55 s each on 16 vCPUs (Intel Xeon)."]}